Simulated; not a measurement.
{"formula": "Cs2ReH9", "space_group": "P-62m", "property": "Bader charges", "method": {"name": "r²SCAN, with Bader's analysis of the density", "program": "our DFT code", "known_error": "In our tests on over 100 crystals, our DFT code's and VASP's mean charges of an element differed by 0.01 e in the median, and by about 0.3 e at most, in perchlorates, where our DFT code's match a calculation with all the electrons."}, "notes": ["Sites are numbered by element in the order of the structure's list, and are given only where an element's atoms differ by 0.05 e or more.", "A Bader charge is not an oxidation state: in a salt it's usually smaller, and in an alloy it also counts how the atoms share the space.", "Our own script averages the atoms' charges, and gives any maximum of the density on a bond between two like atoms of a non-metal or metalloid to those atoms.", "The values leave out spin–orbit coupling.", "The remaining notes are on the crystal's structure and ground state.", "The gap in r²SCAN is typically 20 to 30% too narrow, by our tests.", "With spin–orbit coupling a gap in r²SCAN is usually too narrow, so it needn't be nearer the real one than the gap without."], "structure": {"cell": {"a": 10.444, "c": 6.03}, "sites": [["Cs", "3f", 0.41, 0, 0], ["Cs", "3g", 0.7385, 0, 0.5], ["Re", "1a", 0, 0, 0], ["Re", "2d", "1/3", "2/3", 0.5], ["H", "3f", 0.8396, 0, 0], ["H", "6i", 0.1155, 0, 0.1976], ["H", "6k", 0.158, 0.5275, 0.5], ["H", "12l", 0.235, 0.6925, 0.2976]], "relaxed_in": "r²SCAN", "starting_structure": "a guess, made by putting other elements into another crystal's structure, and relaxing or resizing it with learned potentials"}, "values": {"mean_charges_e": {"Cs": 0.85, "Re": 1.24, "H": -0.33}, "charges_of_unlike_sites_e": {"H1": -0.28, "H2": -0.35, "H3": -0.28, "H4": -0.35}, "mean_basin_volumes_Å3": {"Cs": 40.4, "Re": 13.5, "H": 10.0}}, "ground_state": {"method": "r²SCAN", "program": "our DFT code", "energy_above_hull_meV_per_atom": 0, "magnetic_order": "none"}, "notes_on_the_results": {"notes": ["The basins leave out 3% of the cell, where the density is under 0.001 electrons per bohr³.", "The remaining notes are on the crystal's structure and ground state.", "The crystal's relaxation began in space group Amm2 with 36 atoms in the primitive cell, and ended within 0.03 Å of the higher symmetry of space group P-62m."]}, "run_times": {"this_property": ["Our DFT code, r²SCAN single point with Bader charges (36 atoms, 72 k-points): 31 s on 16 vCPUs (Intel Xeon)."]}}